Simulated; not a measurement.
{"formula": "Ca2LaSb2", "space_group": "P-3m1", "property": "Bader charges", "method": {"name": "r²SCAN+rVV10, with Bader's analysis of the density", "program": "our DFT code", "known_error": "In our tests on over 100 crystals, our DFT code's and VASP's mean charges of an element differed by 0.01 e in the median, and by about 0.3 e at most, in perchlorates, where our DFT code's match a calculation with all the electrons."}, "notes": ["A Bader charge is not an oxidation state: in a salt it's usually smaller, and in an alloy it also counts how the atoms share the space.", "Our own script averages the atoms' charges, and gives any maximum of the density on a bond between two like atoms of a non-metal or metalloid to those atoms.", "Electrons between the atoms, as in an electride, count as an atom's unless the density has a maximum there.", "The values leave out spin–orbit coupling."], "structure": {"cell": {"a": 4.972, "c": 7.944}, "sites": [["La", "1a", 0, 0, 0], ["Ca", "2d", "1/3", "2/3", 0.3608], ["Sb", "2d", "1/3", "2/3", 0.7747]], "relaxed_in": "r²SCAN+rVV10", "starting_structure": "a guess, made by putting other elements into a known structure and scaling its cell"}, "values": {"mean_charges_e": {"Ca": 1.33, "La": 1.51, "Sb": -2.09}, "mean_basin_volumes_Å3": {"La": 26.7, "Ca": 16.7, "Sb": 55.0}}, "ground_state": {"method": "r²SCAN+rVV10", "program": "our DFT code", "energy_above_hull_meV_per_atom": 96, "magnetic_order": "none"}, "run_times": {"this_property": ["Our DFT code, r²SCAN+rVV10 single point with Bader charges (5 atoms, 700 k-points): 17 s on 4 vCPUs (AMD EPYC)."]}}